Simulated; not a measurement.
{"film": "amorphous In–Sn–Zn oxide (In:Sn:Zn = 1:1:1)", "defect": "one H in an oxygen vacancy", "series": "Single H atoms in oxygen vacancies in amorphous In–Sn–Zn oxide (In:Sn:Zn = 1:1:1), from site to site", "method": "Plane-wave PAW DFT in our DFT code, at the one k-point (¼, ¼, ¼) and at the film's own fixed lattice. r²SCAN found the structures, with the middle of a smooth cutoff at 330 eV in the searches and then at 540 eV. HSE06, DD-PBE0 and HISS are single points at those structures, at 510 eV. DD-PBE0 has 1/ε∞ = 0.256 of exact exchange, by the film's calculated ε∞, and HISS is a double range-separated hybrid. An even number of electrons was relaxed without spin, and then tested for a lower magnetic state in r²SCAN, but in the hybrids only at saddles with a narrow gap. \"HSE06, relaxed\" is no single point, but has each structure converged again in HSE06. At each charge DFT relaxed starting structures about the site, and for a full shell that stayed there a learned potential proposed more. The lowest form at the site was taken, which needn't be the lowest in the cell. Where hops were searched, it then settled, step by step, into any lower minimum that it reaches with its electrons kept, either over less than 0.2 eV or, if that minimum is no hop away, by a way no higher than its lowest hop. Values are for the settled form unless they say otherwise. Only forms with the H on metal were searched, and a hydroxyl beside trapped electrons may lie lower, as one did by 1.1 eV in r²SCAN in a cell of amorphous SnO₂. Further electrons count as the defect's if a metal within 4.2 Å of the H has a good share of them, so their trap may be a new bond beside it. Some starts at −1 moved metals, an O or the H by 1 to 3 Å to make room for one, and how fast such a form arises is unknown. The learned potential followed up only the first round of those starts, and only where that gave a new or lower form. A hop moves an O or H by over 1.5 Å to another site, or changes what an H is bonded to. It keeps any trapped electrons at every minimum and saddle on its way, and in r²SCAN has a barrier back of at least 0.15 eV. Its barrier is r²SCAN's highest saddle over the start, with no zero-point energy or correction for images. Where it has several, those within 0.1 eV of that one were tested too, and some lower ones, as where its prefactor is large. Its rate adds the waiting time over any of them that lengthens the wait by a quarter or more in some method. An untested one may still be the slowest. A rate is along that one way, and counts no time in any minimum but the start. A hop's end may fall further. A single hop may be undone, so these aren't the activation energies of diffusion. Climbing-image nudged elastic bands (NEBs) ran towards the likeliest neighbouring minima. A saddle was sought at each hump, and any that converged was relaxed down both sides, until saddles, or NEBs with no hump, joined the two ends, or a few rounds had run. The lowest hops found are given, with each sort of end in turn. Rates are from harmonic transition-state theory with quantum modes and no thermal expansion, times Skodje and Truhlar's tunnelling factor for a parabolic barrier. A prefactor is one saddle's rate divided by exp(−barrier/kT), so it includes the zero-point energy, which the barrier leaves out. Every method's rate has r²SCAN's prefactor, in which any other mode within 15 cm⁻¹ of zero counts as 15. The modes are the whole cell's, at the lower cutoff. Structures and charges are r²SCAN's. A metal counts as bonded to O and to H within 2.65 and 2.45 Å for In, 2.6 and 2.35 Å for Sn and 2.5 and 2.25 Å for Zn. A bond to O is broken or made if it passes that by 0.15 Å on both sides. Coordinates are in Å from the O, the vacant site, the H or the middle of two H.", "film's_making": "The film is modelled by 6 cubic and periodic cells of 150 atoms, with no surface and no hydrogen of their own. They're fully oxidised (In at +3, Sn at +4, Zn at +2), so no cation dopes them, and they have no carriers. A learned potential cooled each from a melt, at 30 K/ps from 1,900 to 700 K, at no pressure. Its cations began mixed at random, and cells so small can't show whether they would separate. 1 more of this film's cells was dropped for beginning to crystallise. r²SCAN relaxed the cells to zero pressure, though a cube keeps a shear stress, mostly of 1 to 2 GPa, and aged them: it put a vacancy (neutral, and +2) or a proton at each O, or a hydride beside each metal atom, relaxed, undid that and relaxed again, and kept forms that were over 0.04 eV lower with no O–O or metal–metal bond. A wider search can still find lower ones. A sputtered or ALD film isn't made so, and its structure may differ.", "known_errors": "A random sample of defects was repeated, across some tens of amorphous oxides of In or Sn with various other cations. At the same structures, 55 r²SCAN barriers differed in VASP by 0.04 eV (root mean square; 5% of their mean). Against the RPA at the same structures, 227 barriers differed by 14% of their mean in r²SCAN, 8% in HSE06, 7% in DD-PBE0 and 18% in HISS (root mean squares). On average r²SCAN's were 7% lower, and HISS's 7% higher. The following tests are of the same methods in amorphous In–Ga–Zn oxides, and not in this film. At 34 sites r²SCAN's search was repeated with twice the effort and another seed. Of their 50 lowest barriers, 37 stayed within 0.05 eV. The rest moved by a median of 24%, and three several-fold, mostly as the defect began in another form. At the full cutoff and with opposite finite differences, 12 hops' r²SCAN prefactors moved by 0.08 of a decade (root mean square; 20%), but the harmonic approximation itself wasn't tested. Converged again in cells eight times as large, in r²SCAN at the lower cutoff, 61 barriers moved by 0.10 eV (root mean square; 12% of their mean), and most where the defect rearranges the film widely. Nine more had saddles whose filled level lay over r²SCAN's conduction edge or within 0.3 eV of it, and at least four of those ionised. Even with their electrons kept at the defect, the nine fell by 25% on average (17% in HSE06 at those structures), and two by over 75%.", "lab_check": "Nothing that this method gives for defects in this film has been checked against measurements. Against six measured amorphous oxides with Sn or Mg, HSE06's gaps were on average 31% too narrow, and HISS's and DD-PBE0's 12 and 15% off (root mean squares). What follows is of the same method in oxides of In, Ga and Zn alone. We found no measured barrier or rate that is known to be this defect's, so these values are unchecked. Models of films' anneals and transistors' drift that were built on like calculations have missed their tests against measurements.", "cell": {"atoms": "In20 Sn20 Zn20 O90", "side_Å": 12.4, "film's_density_g/cm³": 6.49}, "site": "cell 2, site 137 (In2SnZn), an O that was chosen at random, apart from its cell's others", "charges": [{"charge": "+1", "start": {"vacant_O_site_in_the_perfect_film": {"its_metals_(and_how_many_O_each_has)": "Zn at 2.05 Å (5 O), Sn at 2.20 Å (6 O), In at 2.21 Å (5 O), In at 2.22 Å (6 O)", "Bader_charge_e": -1.29, "electron's_potential_energy_over_the_mean_at_O_eV": -0.31}, "hydrogen_is": "H on metal", "hydrogen": [{"nearest_O_Å": 2.547, "its_metals": "In at 1.88 Å (5 O), In at 1.91 Å (4 O)", "Bader_charge_e": -0.44}]}, "search": "36 relaxations at neighbouring places, 34 NEBs and 36 saddles", "hops": [{"hop": "from H on metal to a hydroxyl", "saddles_on_the_way": 2, "H_moves_Å": [2.19], "film's_change": {"furthest_move": "Zn by 0.85 Å", "move_over_0.5_Å": "1 Zn, 3 O and 1 Sn", "bonds_broken": "3 In–O, 1 Sn–O and 1 Zn–O", "bonds_made": "1 In–O, 2 Sn–O and 1 Zn–O"}, "saddle": {"its_unstable_mode_moves_most": "H", "hydrogen": [{"nearest_O_Å": 1.533, "its_metals": "In at 2.09 Å (4 O), In at 2.31 Å (4 O)", "Bader_charge_e": -0.05}], "atoms_within_3.5_Å_of_the_moving_H_xyz": "H 0.00 0.00 0.00; O -1.02 0.75 -0.86; In 0.92 -1.81 -0.48; In 0.10 -0.67 2.21; Zn -2.25 0.63 0.61; O 1.16 -0.43 -2.34; O -1.98 -0.99 1.51; O -0.93 -2.23 -1.47; In -0.94 -0.57 -2.82; Zn -2.32 -2.27 -0.05; Zn 1.91 1.30 -2.31; O 2.32 -0.35 2.41; Sn -1.33 2.60 -1.84", "imaginary_wavenumber_cm⁻¹": 1270}, "end": {"hydrogen_is": "a hydroxyl", "hydrogen": [{"nearest_O_Å": 0.969, "next_O_Å": 2.43, "between_those_O_Å": 2.89, "nearest_O's_metals": "Zn at 1.98 Å (4 O), Sn at 2.18 Å (6 O), In at 2.46 Å (6 O)", "Bader_charge_e": 0.56}], "trapped_electrons": {"of_the_highest_filled_level": "In with 4 O has 19% (and gains 0.64 e), In with 4 O has 13% (and gains 0.45 e)", "closest_of_those_metals": "In–In at 2.83 Å, against 3.40 in the perfect film"}}, "end_over_the_start_eV": {"r²SCAN": -0.35, "HSE06": -0.36, "DD-PBE0": -0.35, "HISS": -0.16, "HSE06, relaxed": -0.36}, "barrier_eV": {"r²SCAN": 1.06, "HSE06": 1.22, "DD-PBE0": 1.24, "HISS": 1.6, "HSE06, relaxed": 1.23}, "barrier's_range_across_methods": {"eV": 0.54, "percent_of_their_mean": 42}, "zero-point_change_eV": -0.13, "rates": {"100 °C": {"prefactor_THz": 3400.0, "log10_of_the_rate_per_second": {"r²SCAN": 1.2, "HSE06": -1.0, "DD-PBE0": -1.3, "HISS": -6.0, "HSE06, relaxed": -1.1}, "range_in_decades": 7.2, "H's_rate_over_D's": 4.1}, "250 °C": {"prefactor_THz": 850.0, "log10_of_the_rate_per_second": {"r²SCAN": 4.7, "HSE06": 3.1, "DD-PBE0": 2.9, "HISS": -0.4, "HSE06, relaxed": 3.1}, "range_in_decades": 5.2, "H's_rate_over_D's": 2.2}, "400 °C": {"prefactor_THz": 500.0, "log10_of_the_rate_per_second": {"r²SCAN": 6.8, "HSE06": 5.5, "DD-PBE0": 5.4, "HISS": 2.8, "HSE06, relaxed": 5.5}, "range_in_decades": 4.0, "H's_rate_over_D's": 1.8}}}, {"hop": "from H on metal to a hydroxyl", "saddles_on_the_way": 2, "H_moves_Å": [2.54], "film's_change": {"furthest_move": "O by 0.73 Å", "move_over_0.5_Å": "1 O, 1 Sn and 1 Zn", "bonds_broken": "3 In–O, 1 Sn–O and 1 Zn–O", "bonds_made": "3 Sn–O and 3 Zn–O"}, "saddle": {"its_unstable_mode_moves_most": "H", "hydrogen": [{"nearest_O_Å": 1.402, "next_O_Å": 3.1, "between_those_O_Å": 4.15, "nearest_O's_metals": "Sn at 2.03 Å (5 O), Sn at 2.22 Å (6 O)", "its_metals": "In at 2.04 Å (4 O), In at 2.07 Å (4 O)", "Bader_charge_e": -0.06}], "atoms_within_3.5_Å_of_the_moving_H_xyz": "H 0.00 0.00 0.00; O 0.89 0.51 0.96; In -0.55 -1.03 -1.67; In -1.72 0.06 1.15; Sn 2.25 1.40 -0.26; O -0.99 -2.90 -0.48; O 1.33 -1.58 -2.46; O -1.97 -1.84 1.84; O -1.65 1.86 2.13; Sn 1.39 -0.06 3.05; O 3.31 -0.34 -0.72", "imaginary_wavenumber_cm⁻¹": 1246}, "end": {"hydrogen_is": "a hydroxyl", "hydrogen": [{"nearest_O_Å": 0.977, "next_O_Å": 2.61, "between_those_O_Å": 2.91, "nearest_O's_metals": "Sn at 2.19 Å (5 O), Sn at 2.25 Å (6 O), In at 2.52 Å (4 O)", "Bader_charge_e": 0.59}], "trapped_electrons": {"of_the_highest_filled_level": "In with 4 O has 19% (and gains 0.59 e), In with 4 O has 16% (and gains 0.50 e)", "closest_of_those_metals": "In–In at 2.87 Å, against 3.40 in the perfect film"}}, "end_over_the_start_eV": {"r²SCAN": 0.17, "HSE06": 0.2, "DD-PBE0": 0.22, "HISS": 0.54, "HSE06, relaxed": 0.2}, "barrier_eV": {"r²SCAN": 1.08, "HSE06": 1.17, "DD-PBE0": 1.19, "HISS": 1.52, "HSE06, relaxed": 1.18}, "barrier's_range_across_methods": {"eV": 0.45, "percent_of_their_mean": 37}, "zero-point_change_eV": -0.11, "rates": {"100 °C": {"prefactor_THz": 330.0, "log10_of_the_rate_per_second": {"r²SCAN": 0.0, "HSE06": -1.3, "DD-PBE0": -1.6, "HISS": -6.1, "HSE06, relaxed": -1.4}, "range_in_decades": 6.1, "H's_rate_over_D's": 3.9}, "250 °C": {"prefactor_THz": 90.0, "log10_of_the_rate_per_second": {"r²SCAN": 3.6, "HSE06": 2.7, "DD-PBE0": 2.4, "HISS": -0.7, "HSE06, relaxed": 2.6}, "range_in_decades": 4.3, "H's_rate_over_D's": 2.2}, "400 °C": {"prefactor_THz": 55.0, "log10_of_the_rate_per_second": {"r²SCAN": 5.7, "HSE06": 5.0, "DD-PBE0": 4.8, "HISS": 2.3, "HSE06, relaxed": 4.9}, "range_in_decades": 3.4, "H's_rate_over_D's": 1.8}}}, {"hop": "from H on metal to a hydroxyl", "saddles_on_the_way": 2, "H_moves_Å": [3.08], "film's_change": {"furthest_move": "O by 0.71 Å", "move_over_0.5_Å": "1 O, 1 In, 1 Zn and 1 Sn", "bonds_broken": "3 In–O, 1 Sn–O and 1 Zn–O", "bonds_made": "1 In–O, 2 Sn–O and 1 Zn–O"}, "saddle": {"its_unstable_mode_moves_most": "H", "hydrogen": [{"nearest_O_Å": 1.488, "its_metals": "In at 1.86 Å (4 O), In at 2.08 Å (4 O)", "Bader_charge_e": -0.09}], "atoms_within_3.5_Å_of_the_moving_H_xyz": "H 0.00 0.00 0.00; O -0.30 -1.46 0.04; In 0.25 0.38 -1.80; In -0.67 1.51 1.26; O -1.26 -0.27 2.19; O 1.54 2.01 1.40; O -2.67 1.37 0.41; O -1.77 0.11 -2.48; Sn -1.92 -2.02 1.24; O 0.20 -1.85 -2.53; O 2.29 -0.09 -2.23; Sn 0.45 -3.09 -0.82; Zn -3.14 0.03 -1.06", "imaginary_wavenumber_cm⁻¹": 1215}, "end": {"hydrogen_is": "a hydroxyl", "hydrogen": [{"nearest_O_Å": 0.97, "next_O_Å": 2.49, "between_those_O_Å": 2.68, "nearest_O's_metals": "Sn at 2.06 Å (6 O), Sn at 2.43 Å (6 O)", "Bader_charge_e": 0.59}], "trapped_electrons": {"of_the_highest_filled_level": "In with 3 O has 20% (and gains 0.68 e), In with 4 O has 13% (and gains 0.42 e)", "closest_of_those_metals": "In–In at 2.86 Å, against 3.40 in the perfect film"}}, "end_over_the_start_eV": {"r²SCAN": -0.59, "HSE06": -0.59, "DD-PBE0": -0.57, "HISS": -0.34, "HSE06, relaxed": -0.58}, "barrier_eV": {"r²SCAN": 1.27, "HSE06": 1.34, "DD-PBE0": 1.36, "HISS": 1.62, "HSE06, relaxed": 1.34}, "barrier's_range_across_methods": {"eV": 0.35, "percent_of_their_mean": 25}, "zero-point_change_eV": -0.09, "rates": {"100 °C": {"prefactor_THz": 570.0, "log10_of_the_rate_per_second": {"r²SCAN": -2.4, "HSE06": -3.3, "DD-PBE0": -3.6, "HISS": -7.1, "HSE06, relaxed": -3.4}, "range_in_decades": 4.7, "H's_rate_over_D's": 3.3}, "250 °C": {"prefactor_THz": 200.0, "log10_of_the_rate_per_second": {"r²SCAN": 2.0, "HSE06": 1.4, "DD-PBE0": 1.2, "HISS": -1.3, "HSE06, relaxed": 1.4}, "range_in_decades": 3.4, "H's_rate_over_D's": 2.0}, "400 °C": {"prefactor_THz": 140.0, "log10_of_the_rate_per_second": {"r²SCAN": 4.6, "HSE06": 4.1, "DD-PBE0": 4.0, "HISS": 2.0, "HSE06, relaxed": 4.1}, "range_in_decades": 2.6, "H's_rate_over_D's": 1.7}}}]}], "note_on_the_runs": "A run of rough relaxations has up to four, with the time of all and the steps of the longest.", "run_times": ["rough r²SCAN relaxations of a search, in our DFT code, 9 runs (150 atoms): 550 to 1,243 s each on 4 vCPUs (AMD EPYC, Intel Xeon).", "rough r²SCAN bands, with their saddles and descents, in our DFT code, 34 runs (150 atoms): 180 to 5,855 s each on 4 vCPUs (AMD EPYC, Intel Xeon).", "r²SCAN saddle search and single point, in our DFT code, 3 runs (150 atoms): 587 to 672 s each on 8 vCPUs (Intel Xeon).", "single points in HSE06, DD-PBE0, HISS, with the search for lower states, in our DFT code, 6 runs (150 atoms): 41 to 54 s each on one H100.", "HSE06 saddle search and single point, in our DFT code, 3 runs (150 atoms): 31 to 33 s each on one H100.", "r²SCAN relaxation and single point, in our DFT code, 3 runs (150 atoms): 496 to 650 s each on 8 vCPUs (Intel Xeon).", "HSE06 relaxation and single point, in our DFT code, 3 runs (150 atoms): 24 s each on one H100.", "the whole cell's rough r²SCAN force constants, by finite differences, in our DFT code, 4 runs (150 atoms): 143 to 180 s each on one H100."]}